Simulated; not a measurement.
{"material": "amorphous Si₅₉Y₄₁ oxide", "family": "silicate, aluminate and oxynitride glasses", "design": {"Al": 0, "Mg": 0, "Sr": 0, "La": 0, "Y": 41, "Sc": 0, "Ta": 0, "Ti": 0, "nitrogen": 0}, "nominal_atomic_percent": {"Si": 21.11, "Y": 14.67, "O": 64.22}, "method": "One small cell of this glass, which a learned potential quenched from the melt. r²SCAN in the DFT code relaxed the atoms without spin, in a cell whose volume the potential had set, and HSE06 was run on the result. A gap lies between a cell's highest filled and lowest empty levels at Γ, so tail and defect states count. The formation energy is from the elements' crystals and O₂ and N₂ molecules, with no correction. The quench is many orders of magnitude faster than any real melt's, and the glass has no hydrogen or pores, so a deposited film may be denser or lighter. This composition may crystallise or unmix when it is really melted.", "check_against_measurements": "None of these values has been checked against measurements.", "atoms_in_the_cell": {"O": 52, "Si": 17, "Y": 12}, "shows_crystalline_order": false, "formation_energy_ev_per_atom": -3.273, "r2scan_gap_ev": 4.348, "hse06_gap_ev": 5.441, "relaxation": {"converged": true, "steps": 7, "energy_change_ev": -0.12, "largest_force_left_ev_per_angstrom": 0.056}, "structure_from_the_learned_potential": {"cubic_cell_side_angstrom": 10.396, "positions_angstrom": {"O": [[2.374, 8.386, 1.201], [10.348, 5.524, 8.3], [8.713, 1.643, 2.84], [2.749, 3.619, 3.193], [1.242, 1.664, 1.934], [2.82, 9.025, 3.872], [8.637, 9.323, 7.555], [5.112, 9.99, 3.7], [0.2, 3.718, 3.226], [7.444, 8.469, 5.23], [6.493, 3.389, 9.226], [5.015, 0.732, 8.018], [0.945, 9.689, 5.476], [6.016, 3.549, 6.636], [2.263, 6.532, 7.259], [7.51, 1.513, 7.808], [4.192, 4.95, 5.377], [1.558, 6.545, 9.884], [2.696, 3.593, 0.526], [4.44, 0.542, 1.076], [4.566, 8.724, 5.881], [0.187, 8.975, 3.004], [8.476, 3.892, 7.243], [6.911, 6.09, 0.978], [2.818, 1.72, 9.209], [7.849, 9.652, 9.856], [8.382, 6.457, 3.764], [4.876, 7.282, 3.556], [5.873, 1.877, 2.798], [2.434, 5.855, 1.801], [2.283, 4.29, 8.5], [1.146, 7.115, 4.44], [6.229, 8.543, 8.131], [6.796, 10.161, 1.642], [2.652, 0.948, 6.709], [0.194, 10.264, 10.369], [7.517, 3.729, 3.714], [4.784, 4.627, 1.661], [8.116, 7.014, 9.254], [0.176, 4.504, 5.913], [6.564, 5.897, 5.453], [4.071, 6.837, 10.121], [0.426, 2.755, 9.686], [5.201, 5.795, 7.774], [10.383, 1.424, 6.713], [7.447, 1.447, 5.035], [8.993, 7.782, 1.239], [1.314, 1.853, 4.633], [8.849, 6.475, 6.423], [3.005, 9.591, 8.774], [9.369, 5.305, 0.845], [8.372, 1.675, 0.119]], "Si": [[1.253, 0.807, 5.927], [7.098, 3.076, 7.744], [4.368, 8.625, 4.256], [2.698, 6.988, 0.572], [7.763, 8.539, 8.674], [5.474, 0.345, 2.319], [9.527, 5.147, 6.992], [3.424, 0.619, 8.112], [1.977, 3.083, 9.555], [1.53, 5.77, 8.487], [3.216, 4.398, 1.815], [7.851, 6.947, 5.229], [1.423, 2.626, 3.19], [1.268, 8.746, 4.178], [7.281, 2.122, 3.543], [5.454, 5.06, 6.347], [8.374, 6.547, 0.42]], "Y": [[6.373, 0.96, 9.94], [5.552, 5.23, 9.951], [9.595, 3.061, 1.151], [9.416, 2.762, 5.089], [6.659, 10.106, 6.331], [9.505, 0.736, 8.734], [4.162, 7.865, 7.884], [6.234, 5.601, 3.12], [2.146, 5.413, 5.316], [10.244, 6.668, 2.617], [2.234, 0.009, 0.619], [9.01, 10.007, 1.487]]}}, "structure_relaxed_by_dft": {"cubic_cell_side_angstrom": 10.396, "positions_angstrom": {"O": [[2.329, 8.351, 1.182], [10.302, 5.5, 8.315], [8.739, 1.659, 2.861], [2.797, 3.561, 3.142], [1.233, 1.665, 1.914], [2.849, 9.045, 3.808], [8.626, 9.322, 7.527], [5.173, 9.991, 3.748], [0.233, 3.732, 3.226], [7.373, 8.464, 5.228], [6.494, 3.398, 9.233], [5.029, 0.759, 8.007], [0.983, 9.687, 5.448], [5.995, 3.54, 6.646], [2.225, 6.542, 7.289], [7.516, 1.51, 7.813], [4.161, 4.956, 5.407], [1.512, 6.483, 9.92], [2.745, 3.613, 0.467], [4.418, 0.522, 1.133], [4.514, 8.675, 5.876], [0.197, 8.96, 3.007], [8.451, 3.892, 7.246], [6.917, 6.073, 0.974], [2.795, 1.719, 9.173], [7.9, 9.674, 9.848], [8.37, 6.471, 3.806], [4.889, 7.293, 3.527], [5.903, 1.875, 2.789], [2.479, 5.833, 1.815], [2.237, 4.278, 8.45], [1.193, 7.116, 4.427], [6.226, 8.577, 8.163], [6.796, 10.166, 1.633], [2.688, 0.929, 6.679], [0.196, 10.244, 10.367], [7.525, 3.751, 3.679], [4.819, 4.597, 1.664], [8.119, 7.047, 9.275], [0.116, 4.543, 5.894], [6.536, 5.894, 5.454], [4.03, 6.823, 10.092], [0.431, 2.758, 9.707], [5.211, 5.799, 7.777], [0.015, 1.41, 6.694], [7.469, 1.484, 5.03], [8.967, 7.791, 1.277], [1.318, 1.852, 4.607], [8.807, 6.502, 6.466], [3.026, 9.616, 8.781], [9.378, 5.332, 0.864], [8.379, 1.681, 0.137]], "Si": [[1.282, 0.803, 5.905], [7.076, 3.062, 7.756], [4.383, 8.631, 4.246], [2.674, 6.958, 0.57], [7.768, 8.562, 8.672], [5.484, 0.341, 2.342], [9.479, 5.15, 6.999], [3.443, 0.63, 8.095], [1.975, 3.082, 9.528], [1.488, 5.752, 8.498], [3.244, 4.379, 1.795], [7.814, 6.96, 5.262], [1.44, 2.625, 3.16], [1.307, 8.743, 4.156], [7.299, 2.15, 3.543], [5.441, 5.05, 6.358], [8.376, 6.561, 0.429]], "Y": [[6.388, 0.924, 9.991], [5.526, 5.228, 9.955], [9.598, 3.075, 1.149], [9.442, 2.745, 5.068], [6.675, 10.14, 6.34], [9.51, 0.731, 8.754], [4.167, 7.862, 7.883], [6.24, 5.625, 3.12], [2.12, 5.427, 5.367], [10.212, 6.673, 2.648], [2.237, 10.368, 0.58], [9.024, 10.018, 1.507]]}}, "run_times": ["a learned potential's quench at 7 K/ps in LAMMPS, 4 melts to a run, 4 runs (397 to 402 atoms): 2,798 to 2,908 s each on 4 vCPUs (Intel Xeon).", "a learned potential's quench of 6 small cells in LAMMPS (81 atoms): 306 s on 4 vCPUs (AMD EPYC).", "r²SCAN relaxation, 6 runs (81 atoms): 14 to 54 s each on 16 vCPUs (AMD EPYC, Intel Xeon).", "r²SCAN single point, 6 runs (81 atoms): 6 to 13 s each on 16 vCPUs (AMD EPYC, Intel Xeon).", "HSE06 single point, 6 runs (81 atoms): 14 to 21 s each on 16 vCPUs (AMD EPYC, Intel Xeon)."]}